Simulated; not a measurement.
{"formula": "BaBr2·H2O", "space_group": "Pnma", "property": "elastic stiffness", "method": {"name": "r²SCAN, from the stresses under strains of about 1% with the atoms relaxed, at 0 K", "program": "dft", "known_error": "In our tests of r²SCAN on semiconductors and insulators without moments, the bulk modulus was typically 6% from the measured one (167 crystals), and the shear modulus 4%, mostly too high (57)."}, "notes": ["The constants are the independent ones, in Voigt's notation, with x along a and y in the plane of a and b.", "The first three moduli are a polycrystal's, as Hill's means of Reuss's and Voigt's bounds, and they give the sound speeds and the Debye temperature. The hydrostatic bulk modulus is a single crystal's, in the limit of zero pressure. The minimum conductivity is Cahill's estimate of what vibrations alone would carry in the same solid fully disordered, at high temperature, and isn't the crystal's.", "An elastically stable crystal can still have unstable vibrations.", "The remaining notes are on the crystal's structure and ground state.", "The gap in r²SCAN is typically 20 to 30% too narrow, by our tests."], "structure": {"cell": {"a": 11.666, "b": 4.617, "c": 9.477}, "sites": [["Ba", "4c", 0.1905, 0.25, 0.1149], ["O", "4c", 0.168, 0.25, 0.6096], ["H", "4c", 0.1091, 0.25, 0.6822], ["H", "4c", 0.1242, 0.25, 0.5226], ["Br", "4c", 0.3848, 0.25, 0.85], ["Br", "4c", 0.3972, 0.25, 0.3808]], "relaxed_in": "r²SCAN", "starting_structure": "a guess, made by putting other elements into another crystal's structure, and relaxing or resizing it with learned potentials"}, "values": {"bulk_modulus_GPa": 26.1, "shear_modulus_GPa": 10.1, "young_modulus_GPa": 26.7, "poisson_ratio": 0.33, "elastically_stable": true, "elastic_constants_GPa": {"C11": 42.6, "C12": 19.2, "C13": 19.1, "C22": 43.7, "C23": 17.0, "C33": 38.6, "C44": 7.5, "C55": 9.1, "C66": 11.3}, "density_g_per_cm3": 4.1, "hydrostatic_bulk_modulus_GPa": 26.1, "bulk_modulus_bounds_GPa": [26.1, 26.1], "shear_modulus_bounds_GPa": [9.9, 10.2], "universal_anisotropy_index": 0.16, "bulk_over_shear_modulus": 2.6, "young_moduli_along_x_y_z_GPa": [29.9, 32.7, 28.0], "linear_compressibilities_along_x_y_z_per_TPa": [11.3, 12.1, 15.0], "longitudinal_sound_speed_km_per_s": 3.1, "transverse_sound_speed_km_per_s": 1.57, "mean_sound_speed_km_per_s": 1.76, "debye_temperature_K": 189, "minimum_lattice_thermal_conductivity_W_per_m_K": 0.45}, "measured": ["Measured: density 4.18 g/cm³."], "ground_state": {"method": "r²SCAN", "program": "dft", "energy_above_hull_meV_per_atom": 0, "magnetic_order": "none"}, "run_times": {"this_property": ["r²SCAN relaxation in a fixed cell for the elastic constants, 7 runs (24 atoms, 40 k-points): from 10 s to 19 s (both of those: 6 steps) on 16 vCPUs, summing to 90 s."]}}